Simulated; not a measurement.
{"material": "P-6m2 WN(10-10) on I-4m2 KGa₃(112)", "family": "metals on semiconductors and insulators", "design": {"substrate": "KGa3", "film": "WN", "fit": 1}, "method": "One abrupt interface between two stoichiometric slabs in vacuum, at 0 K, with the film strained to the substrate. Indices are on the axes of each space group's standard setting. Each crystal was relaxed beforehand in r²SCAN+rVV10 in VASP. The learned potential PET-MAD ranked its faces and endings, and with D3 chose the arrangement, and but for magnetic metals and some other magnets set the film's thinning and inner displacements and each slab's far face, which DFT holds as they are. r²SCAN+rVV10 in our DFT code (PAW, 480 eV, dipole correction) relaxed up to 6 Å on each side of the interface, and the same atoms of each slab alone, for up to three pairs of endings. The values are those of the pair with the highest work of separation less the cost of its two cuts, which is the potential's less what the bare slabs gain in DFT. Band edges are those of the unstrained bulk crystals in HSE06, plus any spin–orbit shift from r²SCAN in VASP, lined up by the atoms' potentials in each slab's middle, and followed to the interface along any field there.", "check_against_measurements": {"summary": "The barriers were compared with published measurements on 249 pairs, whatever face was measured and with a pair's two barriers related by its measured gap, and were 0.45 eV off for electrons and 0.53 for holes (root mean square), with the largest misses on wide gaps. Their differences between two substrates under one metal beat predicting none, though for electrons only narrowly without the gaps of over 5 eV, but those between two metals on one substrate didn't: they were 0.44 eV off against 0.38, though 70% of those measured at 0.2 eV or more had the right sign. The works were compared with those of 62 pairs, mostly from liquid drops on ceramics or glass and then raised by 28% (the median by which the solid metals' calculated surface energies exceed their liquids' measured surface tensions), and were 0.76 J/m² too high on average, most of all on nitrides, SiC and diamond, and their differences were worse than predicting none (1.04 against 0.54 J/m²). The dipole is unchecked. Where two metals' barriers were calculated to differ by 0.65 eV or more, the measured difference was typically a third of that, so a ranking of metals is the calculation's, and may not hold in real contacts. The 25 electron barriers that were calculated at 0.6 eV or less, with 1.5 eV or more for holes, were 0.5 eV too low on average. About a fifth of the library was added after this comparison: most of its magnets, ordered alloys and semimetals, every crystal of over 24 atoms, and those with Pr, Nd or a noble gas. Eleven electron barriers with those metals, seven of them Cr's, were then 0.77 eV off, or 0.43 without Cr on BN, which was 2.2 eV too low. Three more were stopped unfinished.", "properties": {"electron barrier": {"bar": "missed, with an error in a change of substrate of 0.63 eV, against a bar of 0.40 and 1.31 for predicting no change", "least_change_taken_as_resolved": "0.65 eV"}, "hole barrier": {"bar": "missed, with an error in a change of substrate of 0.80 eV, against a bar of 0.40 and 1.71 for predicting no change", "least_change_taken_as_resolved": "0.8 eV"}}, "failed": {"a barrier's change between two metals on one substrate": "an error of 0.44 eV, against a bar of 0.40 and 0.38 for predicting no change", "work of separation": "an error in a change of 1.04 J/m², against a bar of 0.45 and 0.54 for predicting no change"}}, "known_limit": "Against measurements of liquid metals on crystals with a gap, this method's works of separation did worse than predicting no change. They are those of ideal, clean faces, and can be many times the measured ones, above all on diamond, SiC and nitrides. Our DFT code often warns that a k-mesh, which is shifted off Γ, lacks the crystal's symmetry. For 107 bulk crystals with that warning, the HSE06 gaps were within 0.1 eV of VASP's. Its effect on the slabs is untested.", "warnings": ["Nothing tests how far the two crystals would react in time, or whether this interface could be grown. Other faces, endings or oxygen contents can give very different values."], "caution": "Some of these results are doubtful; see the notes after them.", "substrate": {"formula": "KGa3", "space_group": "I-4m2", "lattice_lengths_A": [6.18, 6.18, 14.661], "face": "(112)", "cells_in_the_ending": 1, "outer_planes_before_relaxing": "Ga, Ga at 0.5 Å, KGa at 0.9 Å, Ga at 1.5 Å (the cut goes through a plane of Ga₂, and leaves it partly filled, with Ga)", "on_the_relaxed_bare_face": "each element's outermost atom lies at a depth of 0.0 Å for Ga and 0.3 Å for K", "hse06_gap_eV": 0.52, "r2scan_rvv10_gap_without_spin_orbit_coupling_eV": 0.38, "spin_orbit_coupling_included": true, "bare_ionisation_energy_eV": 3.65, "bare_electron_affinity_eV": 3.13}, "film": {"formula": "WN", "space_group": "P-6m2", "lattice_lengths_A": [2.845, 2.845, 2.888], "face": "(10-10)", "cells_in_the_ending": 1, "outer_planes_before_relaxing": "N, W at 0.8 Å, N at 2.5 Å", "on_the_relaxed_bare_face": "each element's outermost atom lies at a depth of 0.0 Å for N and 0.7 Å for W", "note": "The lattice lengths are the unstrained crystal's, and the bare levels the strained film's.", "bare_work_function_eV": 5.13}, "fit": "9 cells of WN(10-10) on 1 of KGa₃(112), with [1-210] along [11-1], in 74.6 Å² and 162 atoms; the film is strained by +0.9% and +0.0% in the plane and −0.2% along its normal", "values": {"electron_barrier_eV": 0.41, "hole_barrier_eV": 0.11, "work_of_separation_J_per_m2": 0.8, "shortest_distance_across_A": 2.03, "interface_dipole_eV": 1.59}, "standard_errors": {}, "definitions": {"electron_barrier_eV": "The substrate's conduction edge less the Fermi level.", "hole_barrier_eV": "The Fermi level less the substrate's valence edge.", "work_of_separation_J_per_m2": "The energy to part the interface into two relaxed slabs, with the film still strained.", "shortest_distance_across_A": "The shortest distance between an atom of the substrate and one of the film.", "interface_dipole_eV": "How far joining raises the film's levels against the substrate's, from where a common vacuum level puts them."}, "search": ["the learned potential PET-MAD, with D3's dispersion, relaxed 32 placings, and has a work of separation of 0.71 J/m² for this one", "KGa₃ ends, before relaxing and in one cell of its face, in Ga, Ga at 0.5 Å, KGa at 0.9 Å, Ga at 1.5 Å (the cut goes through a plane of Ga₂, and leaves it partly filled, with Ga)", "WN ends, before relaxing and in one cell of its face, in N, W at 0.8 Å, N at 2.5 Å"], "other_endings": [], "bonding": "shortest distance across 2.03 Å (N–Ga, the film's atom first); contacts within 1.17 times their covalent radii and 0.7 Å of both atoms' shortest: N–Ga 2.7 per nm² at 2.03–2.04 Å, N–K 5.4 per nm² at 2.82–3.06 Å, W–K 2.7 per nm² at 3.37–3.39 Å", "structure": {"cell_A": [[8.534, 0.0, 0.0], [0.0, 8.739, 0.0], [0.0, 0.0, 48.0]], "symbols": "Ga Ga K Ga Ga K Ga Ga Ga K Ga Ga Ga Ga K Ga Ga K Ga Ga Ga K Ga Ga Ga Ga K Ga Ga K Ga Ga Ga K Ga Ga Ga Ga K Ga Ga K Ga Ga Ga K Ga Ga Ga Ga K Ga Ga K Ga Ga Ga K Ga Ga Ga Ga K Ga Ga K Ga Ga Ga K Ga Ga W N W N W N W N W N W N W N W N W N W N W N W N W N W N W N W N W N W N W N W N W N W N W N W N W N W N W N W N W N W N W N W N W N W N W N W N W N W N W N W N W N W N W N W N W N", "substrate_atoms": 72, "positions_from_the_learned_potential_A": [[2.96, 5.06, 6.8], [1.63, 7.28, 7.37], [3.1, 1.65, 7.33], [0.59, 4.92, 7.88], [3.98, 7.16, 8.25], [5.92, 4.33, 8.25], [5.93, 8.63, 8.6], [8.1, 7.51, 8.75], [2.68, 5.32, 9.56], [0.11, 2.16, 9.59], [1.94, 7.78, 10.04], [0.24, 5.7, 10.35], [5.17, 1.27, 10.5], [3.61, 3.45, 11.01], [5.41, 6.44, 11.46], [2.81, 0.91, 11.49], [6.07, 2.99, 12.01], [8.12, 0.0, 12.34], [8.12, 4.37, 12.34], [1.61, 3.03, 12.69], [4.87, 0.9, 13.23], [2.3, 6.55, 13.27], [4.15, 3.47, 13.66], [2.48, 1.34, 14.15], [7.46, 5.71, 14.29], [5.79, 7.84, 14.78], [7.64, 2.18, 15.17], [5.07, 5.27, 15.21], [8.33, 7.4, 15.75], [1.82, 4.37, 16.1], [1.82, 0.0, 16.1], [3.85, 7.4, 16.44], [7.1, 5.27, 16.99], [4.53, 2.18, 17.02], [6.39, 7.84, 17.41], [4.72, 5.71, 17.9], [1.16, 1.34, 18.05], [8.02, 3.47, 18.53], [1.35, 6.55, 18.92], [7.31, 0.9, 18.96], [2.03, 3.03, 19.5], [4.06, 0.0, 19.85], [4.06, 4.37, 19.85], [6.09, 3.03, 20.2], [0.81, 0.9, 20.74], [6.77, 6.55, 20.78], [0.09, 3.47, 21.17], [6.96, 1.34, 21.65], [3.4, 5.71, 21.8], [1.73, 7.84, 22.29], [3.58, 2.18, 22.68], [1.02, 5.27, 22.71], [4.27, 7.4, 23.26], [6.35, 4.37, 23.64], [6.33, 8.74, 23.63], [8.35, 7.33, 23.97], [3.11, 5.27, 24.45], [0.5, 1.98, 24.44], [2.26, 7.76, 24.94], [0.72, 5.56, 25.41], [5.71, 1.38, 25.62], [4.05, 3.45, 25.94], [5.96, 6.62, 26.55], [3.26, 0.85, 26.28], [6.32, 3.24, 27.25], [0.05, 0.23, 28.24], [0.06, 4.0, 27.19], [2.14, 2.76, 27.62], [5.51, 0.79, 28.11], [2.63, 6.12, 28.29], [4.34, 3.13, 28.81], [3.15, 0.61, 28.97], [8.33, 5.23, 41.2], [1.22, 3.78, 40.5], [1.21, 5.23, 38.85], [2.64, 3.78, 38.01], [8.33, 5.23, 36.38], [1.22, 3.78, 35.56], [1.22, 5.23, 33.92], [2.65, 3.78, 33.14], [8.34, 5.23, 31.49], [1.23, 3.79, 30.81], [8.33, 2.32, 41.2], [1.22, 0.86, 40.5], [1.21, 2.32, 38.85], [2.64, 0.87, 38.01], [8.33, 2.32, 36.38], [1.22, 0.86, 35.56], [1.22, 2.32, 33.92], [2.63, 0.85, 33.13], [8.33, 2.33, 31.51], [1.17, 0.87, 30.8], [8.33, 8.15, 41.2], [1.22, 6.69, 40.5], [1.21, 8.15, 38.85], [2.64, 6.69, 38.01], [8.33, 8.15, 36.38], [1.22, 6.69, 35.56], [1.21, 8.15, 33.92], [2.64, 6.69, 33.14], [8.32, 8.13, 31.53], [1.22, 6.67, 30.76], [2.64, 5.23, 41.2], [4.06, 3.78, 40.5], [4.06, 5.23, 38.85], [5.48, 3.78, 38.01], [2.64, 5.23, 36.38], [4.06, 3.78, 35.56], [4.06, 5.24, 33.91], [5.48, 3.79, 33.14], [2.63, 5.23, 31.52], [4.1, 3.77, 30.7], [2.64, 2.32, 41.2], [4.06, 0.86, 40.5], [4.06, 2.32, 38.85], [5.48, 0.87, 38.01], [2.64, 2.32, 36.38], [4.06, 0.86, 35.56], [4.06, 2.31, 33.91], [5.49, 0.85, 33.14], [2.6, 2.33, 31.5], [4.06, 0.88, 30.83], [2.64, 8.15, 41.2], [4.06, 6.69, 40.5], [4.06, 8.15, 38.85], [5.48, 6.69, 38.01], [2.64, 8.15, 36.38], [4.06, 6.69, 35.56], [4.06, 8.15, 33.91], [5.48, 6.7, 33.13], [2.64, 8.13, 31.46], [4.07, 6.65, 30.76], [5.48, 5.23, 41.2], [6.91, 3.78, 40.5], [6.9, 5.23, 38.85], [8.33, 3.78, 38.01], [5.48, 5.23, 36.38], [6.91, 3.78, 35.56], [6.9, 5.24, 33.91], [8.33, 3.79, 33.16], [5.52, 5.24, 31.48], [6.92, 3.78, 30.8], [5.48, 2.32, 41.2], [6.91, 0.86, 40.5], [6.9, 2.32, 38.85], [8.33, 0.87, 38.01], [5.48, 2.32, 36.38], [6.91, 0.86, 35.56], [6.9, 2.32, 33.92], [8.33, 0.87, 33.16], [5.54, 2.31, 31.51], [6.93, 0.85, 30.79], [5.48, 8.15, 41.2], [6.91, 6.69, 40.5], [6.9, 8.15, 38.85], [8.33, 6.69, 38.01], [5.48, 8.15, 36.38], [6.91, 6.69, 35.56], [6.9, 8.15, 33.92], [8.33, 6.69, 33.15], [5.51, 8.12, 31.47], [6.92, 6.69, 30.77]], "relaxed_positions_A": [[2.96, 5.06, 6.8], [1.63, 7.28, 7.37], [3.1, 1.65, 7.33], [0.59, 4.92, 7.88], [3.98, 7.16, 8.25], [5.92, 4.33, 8.25], [5.93, 8.63, 8.6], [8.1, 7.51, 8.75], [2.68, 5.32, 9.56], [0.11, 2.16, 9.59], [1.94, 7.78, 10.04], [0.24, 5.7, 10.35], [5.17, 1.27, 10.5], [3.61, 3.45, 11.01], [5.41, 6.44, 11.46], [2.81, 0.91, 11.49], [6.07, 2.99, 12.01], [8.12, 0.0, 12.34], [8.12, 4.37, 12.34], [1.61, 3.03, 12.69], [4.87, 0.9, 13.23], [2.3, 6.55, 13.27], [4.15, 3.47, 13.66], [2.48, 1.34, 14.15], [7.46, 5.71, 14.29], [5.79, 7.84, 14.78], [7.64, 2.18, 15.17], [5.07, 5.27, 15.21], [8.33, 7.4, 15.75], [1.82, 4.37, 16.1], [1.82, 0.0, 16.1], [3.85, 7.4, 16.44], [7.1, 5.27, 16.99], [4.53, 2.18, 17.02], [6.39, 7.84, 17.41], [4.72, 5.71, 17.9], [1.16, 1.34, 18.05], [8.02, 3.47, 18.53], [1.35, 6.55, 18.92], [7.31, 0.9, 18.96], [2.03, 3.03, 19.5], [4.06, 0.0, 19.85], [4.06, 4.37, 19.85], [6.09, 3.03, 20.2], [0.81, 0.9, 20.74], [6.77, 6.55, 20.78], [0.09, 3.47, 21.17], [6.96, 1.34, 21.65], [3.4, 5.71, 21.8], [1.73, 7.84, 22.29], [3.58, 2.18, 22.68], [1.02, 5.27, 22.71], [4.27, 7.4, 23.26], [6.32, 4.39, 23.64], [6.32, 8.73, 23.61], [8.33, 7.33, 24.0], [3.07, 5.3, 24.48], [0.47, 1.98, 24.48], [2.27, 7.81, 24.89], [0.67, 5.55, 25.44], [5.6, 1.44, 25.51], [4.02, 3.48, 25.93], [5.92, 6.63, 26.6], [3.2, 0.93, 26.29], [6.32, 3.26, 27.28], [0.04, 0.24, 28.35], [0.07, 3.95, 27.24], [2.15, 2.78, 27.77], [5.48, 0.83, 27.97], [2.57, 6.16, 28.32], [4.35, 3.25, 28.84], [3.28, 0.55, 29.02], [8.32, 5.29, 41.28], [1.21, 3.83, 40.58], [1.21, 5.29, 38.93], [2.63, 3.83, 38.09], [8.32, 5.29, 36.46], [1.21, 3.83, 35.64], [1.24, 5.29, 33.97], [2.66, 3.81, 33.21], [8.33, 5.26, 31.53], [1.22, 3.84, 30.84], [8.32, 2.37, 41.28], [1.21, 0.92, 40.58], [1.21, 2.38, 38.93], [2.63, 0.92, 38.09], [8.32, 2.38, 36.46], [1.21, 0.92, 35.64], [1.25, 2.39, 34.01], [2.62, 0.85, 33.18], [8.31, 2.4, 31.55], [1.16, 0.95, 30.84], [8.32, 8.2, 41.28], [1.21, 6.74, 40.58], [1.21, 8.2, 38.93], [2.63, 6.75, 38.09], [8.32, 8.2, 36.46], [1.21, 6.75, 35.64], [1.17, 8.21, 33.95], [2.62, 6.78, 33.21], [8.31, 8.2, 31.62], [1.21, 6.7, 30.8], [2.63, 5.29, 41.28], [4.06, 3.83, 40.58], [4.05, 5.29, 38.93], [5.48, 3.83, 38.09], [2.63, 5.29, 36.46], [4.06, 3.83, 35.64], [4.02, 5.28, 33.99], [5.46, 3.94, 33.2], [2.63, 5.29, 31.59], [4.09, 3.85, 30.76], [2.63, 2.37, 41.28], [4.06, 0.92, 40.58], [4.05, 2.38, 38.93], [5.48, 0.92, 38.09], [2.63, 2.38, 36.46], [4.06, 0.92, 35.64], [4.08, 2.32, 33.91], [5.47, 0.78, 33.2], [2.59, 2.36, 31.58], [4.05, 0.92, 30.87], [2.63, 8.2, 41.28], [4.06, 6.74, 40.58], [4.05, 8.2, 38.93], [5.48, 6.75, 38.09], [2.63, 8.2, 36.46], [4.06, 6.75, 35.64], [4.04, 8.16, 34.01], [5.48, 6.75, 33.21], [2.61, 8.18, 31.47], [4.05, 6.71, 30.8], [5.48, 5.29, 41.28], [6.9, 3.83, 40.58], [6.9, 5.29, 38.93], [8.32, 3.83, 38.09], [5.48, 5.29, 36.46], [6.9, 3.83, 35.64], [6.9, 5.28, 34.01], [8.32, 3.82, 33.22], [5.51, 5.32, 31.53], [6.9, 3.85, 30.84], [5.48, 2.37, 41.28], [6.9, 0.92, 40.58], [6.9, 2.38, 38.93], [8.32, 0.92, 38.09], [5.48, 2.38, 36.46], [6.9, 0.92, 35.64], [6.82, 2.38, 33.95], [8.31, 1.01, 33.22], [5.53, 2.37, 31.61], [6.91, 0.9, 30.83], [5.48, 8.2, 41.28], [6.9, 6.74, 40.58], [6.9, 8.2, 38.93], [8.32, 6.75, 38.09], [5.48, 8.2, 36.46], [6.9, 6.75, 35.64], [6.96, 8.18, 33.97], [8.32, 6.64, 33.21], [5.5, 8.16, 31.53], [6.91, 6.73, 30.81]], "largest_force_eV_per_A": 0.04}, "notes_on_the_results": {"warnings": ["Alone, the slab of KGa₃ has states deep in its gap, as a face that isn't fully reconstructed does. Its bare levels, the dipole and the work may therefore be far from a real surface's, and so may the line-up where the crystals hardly bond."]}, "run_times": ["structure search with the learned potential PET-MAD and D3 (162 atoms): 278 s on 16 vCPUs (AMD EPYC).", "r²SCAN+rVV10 potentials and edges of a bulk crystal in our DFT code (12 atoms): 23 s on 16 vCPUs (Intel Xeon).", "HSE06 band edges of a bulk crystal in our DFT code (12 atoms): 25 s on 16 vCPUs (Intel Xeon).", "r²SCAN+rVV10 relaxation of a slab in our DFT code, 3 runs (72 to 162 atoms): 83 to 969 s each on 16 vCPUs (Intel Xeon).", "r²SCAN+rVV10 single point of a slab in our DFT code (162 atoms): 250 s on 60 vCPUs (Intel Xeon).", "r²SCAN+rVV10 single point of a slab in our DFT code, 2 runs (72 to 90 atoms): 114 to 152 s each on 16 vCPUs (Intel Xeon)."]}